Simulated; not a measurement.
{"series": "Thermal ALD on CoSi(100) from CoH(PF3)4", "what_changes": "the co-reactant", "about": "These values are gathered from the members' own records, and the series may have further members that aren't given here. A pair of members is compared in the methods that have both. The methods disagree on it if two put it in opposite orders, each by more than any stated margin, and it's otherwise too close to tell if one is within that margin. Signs are counted likewise. A percentage is null where the mean size is within the margin. Agreement between methods doesn't show that they're right.", "quantities": [{"quantity": "the width of the film's window of self-limited growth up to 400 °C, in K (25 for each temperature in it)", "methods_and_checks": ["Our own mean-field simulations of thermal ALD on one face of the film, every 25 °C from 50 to 650 °C, with rate constants from plane-wave DFT: rev-vdW-DF2's structures and vibrations, and each functional's single points. Doses are 10 Pa of the precursor for 2 s and 100 Pa of each co-reactant for 10 s. optB88-vdW is close kin to rev-vdW-DF2, and RPBE has no dispersion, which can give a molecule a false barrier to landing. The model has only the film's own surface and buries free carbon only where a quantity says so, so it can miss the decomposition that ends a real window. It assumes that by-products never return, so that an uphill cycle can run, that a dose of Si or B limits itself, and that just one layer of a compound film can react in a cycle, and mixes freely. It also assumes that H and a co-reactant's own species don't crowd the precursor's, though in DFT's layers they do. Many windows rest on that, so a note gives rev-vdW-DF2's value with shared crowding where it differs. Each cycle has its own list of steps, whose choice can change a carbon-bearing precursor's growth hundreds of times, and decide whether there is any. A full layer can jam, since a step's products need their whole size in it, which can give a false lack of growth. Growth can be very sensitive to those sizes: making one residue 7% smaller cut one cycle's a hundredfold, and giving fragments that differ only in H their own sizes, in place of one, moved some onsets by over 200 K, in several functionals alike. Growth counts as the film's where it's near its composition, the precursor doesn't go on depositing with its residues, and no one foreign solid stays favoured, with over one atom a nm² of its foreign elements on the face, through all the doses (in unlimited growth, the precursor's) of the last cycle, or of most of the last ones where they swing. One usually is after some dose, so a real film may be impure. Growth doesn't count as self-limited where a longer dose of the precursor, or of a co-reactant with Al or Zn, was found to raise the deposit steeply, to several layers. All four functionals put every checked deposition from a halide, a carbonyl or RuO4 too far uphill, by about half of its enthalpy's mean size, so a lack of growth, or etching, may be false even where they agree. This model missed our pass mark against published processes (70% of each outcome right, and temperatures within 50 K, better than guessing their median and 75% in order). So did an earlier version, whose cases guided its changes. It ran at its own doses, on flat faces, and is fitted to no case, but wasn't built blind to any. Growth counted, self-limited or not, at any temperature that the paper tried, unless one foreign solid stayed favoured. The figures are rev-vdW-DF2's. Its new cases are too few for a pass. Of 6 processes that grew the metal, it grew it in 3, but all of those are just old cases with one more dose. In 6 that grew an oxide or a nitride, it grew no metal, but nothing else either. For 7 precursors, its temperatures of decomposition were a mean 219 K from the published ones (42% of the absolute temperature; +162 K with its sign), or 120 K (23%; +40 K) if their carbon can become graphite, against 85 K for guessing their median. Many of the published ones are only upper bounds, and one is disputed. On the old cases, which are no test of the changes, it grew the metal in 19 of the 24 that did (RPBE in 4, and rev-vdW-DF2 in 2 if every adsorbate crowds every other), and wrongly in 3 of the 11 that didn't. It was off by 78 K (16%; +58 K) in 18 lowest reported temperatures of growth, against 47 K for guessing, and by 267 K (50%; +255 K) in 8 of decomposition, or 126 K (24%; +37 K) with graphite, against 86 K. Temperatures outside 50 to 650 °C count as those ends, and without graphite 9 of the 15 precursors didn't decompose below 650 °C. Most of the processes that grew the metal burn the ligands of Ru, Rh or Ir, and none confirms the model's growth from a chloride, or of a silicide or an aluminide. The model also missed our pass mark on published processes for Co, Cu, Ni, Pt, W and four nitrides, with no silicide or aluminide among them. They were listed beforehand, but the model was then changed after runs on closely related cycles, and a few weren't calculated. In rev-vdW-DF2 it grew the metal in 13 of 15 that did (7 if every adsorbate crowds every other, and 4 in RPBE), though two of those were only a Cu precursor's own decomposition. The count stayed at 13 until more of nitrogen's steps were added, which made it 14, but that came after these results had been seen, so the gain is no test. It grew the metal in just 2 of 12 more that had been set aside as poorer tests. It grew a conducting nitride in 2 of 10 that did, and only from 450 °C. Of 28 that gave an oxide, another nitride or nothing, it wrongly grew the conductor in 11 (4 with that crowding), and nothing in 14. With O₂ or O₃ as the only co-reactant, all 12 processes of Co, Cu, Ni and W really gave oxides, but it gave the metal in 7. It was off by a mean 122 K (23% of the absolute temperature; +89 K with its sign) in 11 lowest reported temperatures of growth, most of all on the nitrides, against 79 K for guessing their median. In 11 temperatures of decomposition, many only bounds and none on Cu or Ni, it was off by 264 K (51%; +264 K), or 135 K (26%; +84 K) with graphite, against 66 K. Those figures count as 650 °C the 2 that didn't grow below that, and the 7 that didn't decompose (1 with graphite)."], "members": [{"member": "Si2Cl6 and then H2", "note": "Any metal from the precursor by itself grows at this compound face's rates, though it would soon cover the face, so such growth may be false. In rev-vdW-DF2 at 350 °C a dose converts or removes nearly all of the main solid in the one layer within reach, so with a deeper reach it might go on.", "rev-vdW-DF2": 0.0, "r²SCAN+rVV10": 0.0, "optB88-vdW": 0.0, "RPBE": 0.0}, {"member": "Si2H6", "note": "Any metal from the precursor by itself grows at this compound face's rates, though it would soon cover the face, so such growth may be false.", "rev-vdW-DF2": 0.0, "r²SCAN+rVV10": 0.0, "optB88-vdW": 0.0, "RPBE": 0.0}, {"member": "Si3H8", "note": "Any metal from the precursor by itself grows at this compound face's rates, though it would soon cover the face, so such growth may be false.", "rev-vdW-DF2": 0.0, "r²SCAN+rVV10": 0.0, "optB88-vdW": 0.0, "RPBE": 0.0}, {"member": "SiCl4 and then H2", "note": "Any metal from the precursor by itself grows at this compound face's rates, though it would soon cover the face, so such growth may be false. ", "rev-vdW-DF2": 0.0, "r²SCAN+rVV10": 0.0, "optB88-vdW": 0.0, "RPBE": 0.0}, {"member": "SiH2Cl2", "note": "Any metal from the precursor by itself grows at this compound face's rates, though it would soon cover the face, so such growth may be false. ", "rev-vdW-DF2": 0.0, "r²SCAN+rVV10": 0.0, "optB88-vdW": 0.0, "RPBE": 0.0}, {"member": "SiH2I2", "note": "Any metal from the precursor by itself grows at this compound face's rates, though it would soon cover the face, so such growth may be false. ", "rev-vdW-DF2": 0.0, "r²SCAN+rVV10": 0.0, "optB88-vdW": 0.0, "RPBE": 0.0}, {"member": "SiH3CH3", "note": "Any metal from the precursor by itself grows at this compound face's rates, though it would soon cover the face, so such growth may be false.", "rev-vdW-DF2": 0.0, "r²SCAN+rVV10": 0.0, "optB88-vdW": 0.0, "RPBE": 0.0}, {"member": "SiH3Cl", "note": "Any metal from the precursor by itself grows at this compound face's rates, though it would soon cover the face, so such growth may be false.", "rev-vdW-DF2": 0.0, "r²SCAN+rVV10": 0.0, "optB88-vdW": 0.0, "RPBE": 0.0}, {"member": "SiH3N(CH3)2", "note": "Any metal from the precursor by itself grows at this compound face's rates, though it would soon cover the face, so such growth may be false.", "rev-vdW-DF2": 0.0, "r²SCAN+rVV10": 0.0, "optB88-vdW": 0.0, "RPBE": 0.0}, {"member": "SiH4", "note": "Any metal from the precursor by itself grows at this compound face's rates, though it would soon cover the face, so such growth may be false.", "rev-vdW-DF2": 0.0, "r²SCAN+rVV10": 0.0, "optB88-vdW": 0.0, "RPBE": 0.0}, {"member": "SiH4 and then H2", "note": "Any metal from the precursor by itself grows at this compound face's rates, though it would soon cover the face, so such growth may be false. ", "rev-vdW-DF2": 0.0, "r²SCAN+rVV10": 0.0, "optB88-vdW": 0.0, "RPBE": 0.0}, {"member": "SiHCl3 and then H2", "note": "Any metal from the precursor by itself grows at this compound face's rates, though it would soon cover the face, so such growth may be false. Up to 400 °C the film is etched as CoCl2 in only some functionals (400 °C in rev-vdW-DF2; 350 to 400 °C in optB88-vdW; 325 to 400 °C in RPBE), so that may be their error. At 325 °C that gas's vapour pressure is about 1e-1 Pa in rev-vdW-DF2, 1e-4 Pa in r²SCAN+rVV10, 1e-2 Pa in optB88-vdW and 1e9 Pa in RPBE.", "rev-vdW-DF2": 0.0, "r²SCAN+rVV10": 0.0, "optB88-vdW": 0.0, "RPBE": 0.0}], "agreement": {"margin": 25.0, "all methods but RPBE": {"on_each_member's_sign": {"agree": 0, "disagree": 0, "too_close_to_tell": 12}, "on_each_pair's_order": {"agree": 0, "disagree": 0, "too_close_to_tell": 66}}, "all methods": {"on_each_member's_sign": {"agree": 0, "disagree": 0, "too_close_to_tell": 12}, "on_each_pair's_order": {"agree": 0, "disagree": 0, "too_close_to_tell": 66}}, "r²SCAN+rVV10 against rev-vdW-DF2": {"on_each_member's_sign": {"agree": 0, "disagree": 0, "too_close_to_tell": 12}, "on_each_pair's_order": {"agree": 0, "disagree": 0, "too_close_to_tell": 66}, "mean_difference": 0.0, "mean_absolute_difference_as_percent_of_the_mean_size": null, "mean_absolute_difference_in_changes_between_members_as_percent_of_their_mean_size": null}, "optB88-vdW against rev-vdW-DF2": {"on_each_member's_sign": {"agree": 0, "disagree": 0, "too_close_to_tell": 12}, "on_each_pair's_order": {"agree": 0, "disagree": 0, "too_close_to_tell": 66}, "mean_difference": 0.0, "mean_absolute_difference_as_percent_of_the_mean_size": null, "mean_absolute_difference_in_changes_between_members_as_percent_of_their_mean_size": null}, "RPBE against rev-vdW-DF2": {"on_each_member's_sign": {"agree": 0, "disagree": 0, "too_close_to_tell": 12}, "on_each_pair's_order": {"agree": 0, "disagree": 0, "too_close_to_tell": 66}, "mean_difference": 0.0, "mean_absolute_difference_as_percent_of_the_mean_size": null, "mean_absolute_difference_in_changes_between_members_as_percent_of_their_mean_size": null}}}]}